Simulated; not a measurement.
{"formula": "BeIn2Se4", "space_group": "I-4", "property": "band gap", "method": {"name": "HSE06, without phonons or spin–orbit coupling, but for the values that name the coupling", "program": "dft", "known_error": "In our tests on 150 semiconductors to which it gave 1 to 4 eV, HSE06 missed the measured gap by 0.3 eV on average, and was up to about 1 eV too narrow in ionic ones."}, "notes": ["The change that spin–orbit coupling makes to the gap is from HSE06 made self-consistent with it.", "In our tests on 16 gaps under 4 eV, HSE06 with the coupling was 0.2 eV narrower than measured on average, and it can be 1 eV narrower in an ionic crystal."], "values": {"band_gap_eV": 2.2, "gap_type": "direct", "valence_top_at": "Γ", "conduction_bottom_at": "Γ", "least_direct_gap_eV": 2.2, "band_gap_with_spin_orbit_eV": 2.06, "least_direct_gap_with_spin_orbit_eV": 2.06}, "structure": {"cell": {"a": 5.555, "c": 11.368}, "sites": [["Be", "2a", 0, 0, 0], ["In", "2b", 0, 0, 0.5], ["In", "2c", 0, 0.5, 0.25], ["Se", "8g", 0.1982, 0.2473, 0.8756]], "relaxed_in": "r²SCAN+rVV10", "starting_structure": "a guess, made by putting other elements into another crystal's structure, and relaxing or resizing it with learned potentials"}, "ground_state": {"method": "r²SCAN+rVV10", "program": "dft", "energy_above_hull_meV_per_atom": 1, "band_gap_eV": 1.74, "magnetic_order": "none"}, "run_times": {"this_property": ["HSE06 single point (7 atoms, 4×4×4 k-mesh): 14 s on 16 vCPUs (Intel Xeon).", "r²SCAN+SOC single point with band energies (7 atoms, 32 k-points, with a search for the band edges over many further k-points): 12 s on 16 vCPUs (Intel Xeon).", "HSE06+SOC single point (7 atoms, 4×4×4 k-mesh): 2.1 min on 16 vCPUs (Intel Xeon).", "r²SCAN single point, 2 runs (7 atoms): 14 s (4×4×4 k-mesh) and 27 s (245 k-points) on 4 vCPUs (Intel Xeon).", "r²SCAN single point with band energies, 2 runs (7 atoms, 4×4×4 k-mesh): 14 s (bands at 3 k-points) and 27 s (bands at 49 k-points) on 4 vCPUs (Intel Xeon).", "Together these used 45 vCPU-minutes."]}}